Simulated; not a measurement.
{"formula": "NaNbF6", "space_group": "R-3", "property": "Bader charges", "method": {"name": "r²SCAN, with Bader's analysis of the density", "program": "our DFT code", "known_error": "In our tests on over 100 crystals, our DFT code's and VASP's mean charges of an element differed by 0.01 e in the median, and by about 0.3 e at most, in perchlorates, where our DFT code's match a calculation with all the electrons."}, "notes": ["A Bader charge is not an oxidation state: in a salt it's usually smaller, and in an alloy it also counts how the atoms share the space.", "Our own script averages the atoms' charges, and gives any maximum of the density on a bond between two like atoms of a non-metal or metalloid to those atoms.", "The remaining notes are on the crystal's structure and ground state.", "The gap of a halide in r²SCAN is typically 25 to 35% too narrow, by our tests."], "values": {"mean_charges_e": {"Na": 0.92, "Nb": 3.18, "F": -0.68}, "mean_basin_volumes_Å3": {"Na": 8.2, "Nb": 8.5, "F": 17.5}}, "structure": {"cell": {"a": 5.749, "c": 14.553}, "sites": [["Na", "3a", 0, 0, 0], ["Nb", "3b", 0, 0, 0.5], ["F", "18f", 0.0296, 0.4525, 0.2422]], "relaxed_in": "r²SCAN", "starting_structure": "a guess, made by putting other elements into another crystal's structure, and relaxing or resizing it with learned potentials"}, "ground_state": {"method": "r²SCAN", "program": "our DFT code", "energy_above_hull_meV_per_atom": 0, "magnetic_order": "none"}, "notes_on_the_results": {"notes": ["The basins leave out 13% of the cell, where the density is under 0.001 electrons per bohr³."]}, "run_times": {"this_property": ["Our DFT code, r²SCAN single point with Bader charges (8 atoms, 7×7×7 k-mesh): 16 s on 4 vCPUs (Intel Xeon)."]}}